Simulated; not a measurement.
{"formula": "Lu5Tc2O12", "space_group": "C2/m", "property": "magnetic ordering temperature, exchange couplings and magnons", "method": {"name": "r²SCAN linear response, with a classical Monte Carlo", "program": "The DFT code and UppASD 6.0.2"}, "notes": ["These values belong to the calculated collinear order, which may well not be the real one, and another order would have others.", "The spins are turned slightly, with all the electrons free to relax, and the energy is mapped on E = −Σ J e·e over pairs of unit vectors, so a positive J favours parallel spins.", "The model leaves out anisotropy, which can hold a collinear order against a small gain.", "The Curie–Weiss temperature is much rougher than an ordering temperature, and can have the wrong sign where couplings compete.", "A coupling's neighbours are the number of such pairs that an atom of its first site has, on average.", "With the same couplings, quantum spins S would have mean-field and Curie–Weiss temperatures (S + 1)/S times as large as these classical ones.", "An element's sites are numbered as they come in the structure.", "The remaining notes are on the crystal's structure and ground state.", "r²SCAN can choose the wrong magnetic order, or give one to a crystal that really has none."], "caution": "Some of these results are doubtful; see the notes after them.", "values": {"curie_temperature_K": null, "mean_field_temperature_K": null, "curie_weiss_temperature_K": -181, "model_keeps_the_order": false, "magnon_bandwidth_meV": null, "mean_spins_with_what_they_induce_μB": {"Tc": 1.4}, "chief_couplings": [{"pair": "Tc–Tc", "distance_Å": 2.46, "neighbours": 1, "spins": "opposed", "J_meV": -61.1}, {"pair": "Tc–Tc", "distance_Å": 3.14, "neighbours": 1, "spins": "opposed", "J_meV": 10.1}, {"pair": "Tc–Tc", "distance_Å": 5.6, "neighbours": 1, "spins": "parallel", "J_meV": 2.1}, {"pair": "Tc–Tc", "distance_Å": 5.6, "neighbours": 1, "spins": "parallel", "J_meV": 1.2}, {"pair": "Tc–Tc", "distance_Å": 6.07, "neighbours": 2, "spins": "opposed", "J_meV": -0.9}, {"pair": "Tc–Tc", "distance_Å": 6.67, "neighbours": 2, "spins": "parallel", "J_meV": -3.8}, {"pair": "Tc–Tc", "distance_Å": 6.67, "neighbours": 2, "spins": "parallel", "J_meV": -0.2}, {"pair": "Tc–Tc", "distance_Å": 7.31, "neighbours": 1, "spins": "parallel", "J_meV": 0.15}, {"pair": "Tc–Tc", "distance_Å": 7.31, "neighbours": 1, "spins": "parallel", "J_meV": 0.0}]}, "structure": {"cell": {"a": 12.114, "b": 5.598, "c": 7.311, "beta": 107.83}, "sites": [["Lu", "2a", 0, 0, 0], ["Lu", "4i", 0.3026, 0, 0.1403], ["Lu", "4i", 0.314, 0, 0.6766], ["Tc", "4h", 0, 0.2195, 0.5], ["O", "4i", 0.0025, 0, 0.2954], ["O", "4i", 0.4992, 0, 0.3176], ["O", "8j", 0.1529, 0.252, 0.072], ["O", "8j", 0.1668, 0.2539, 0.5867]], "relaxed_in": "r²SCAN", "starting_structure": "a guess, made by putting other elements into another crystal's structure, and relaxing or resizing it with learned potentials"}, "ground_state": {"method": "r²SCAN", "program": "dft", "energy_above_hull_meV_per_atom": 0, "magnetic_order": "ferrimagnetic", "kind_of_order_is_decided_in_this_method": null}, "notes_on_the_results": {"notes": ["In this calculation it is an insulator, with a gap of 0.31 eV. That is judged on a k-mesh, between whose points so narrow a gap may close. The moment on O4 (0.13 μB) counts as induced, and not as a spin. Induced moments are by Hirshfeld's partitioning.", "All of one atom's couplings add up to: Tc +50.0 meV. In such a sum each counts as positive where it favours this order. The model fades them out between 7 and 14 Å, and each sum is of the faded ones, though the chief couplings are given whole. In the model, parallel spins lie 55 meV per spin above this order, with the structure held.", "Cooled in UppASD, the model ends in a spiral or canted state, 9.4 meV per spin below this order. That gain is 27.4% of the cooled state's energy. In that state the Tc–Tc pairs at 3.14 Å that are opposed in this order have a mean cosine of +0.95, and the Tc–Tc pairs at 6.67 Å that are parallel in this order have a mean cosine of −0.17.", "In a classical Monte Carlo (UppASD) the cooled state orders at 16 K, against 266 K in mean field. Since that state isn't the collinear order that was calculated, neither of its temperatures is given as a value. Couplings from small turns may not hold so far from the calculated order, so they suggest only that turning some spins would lower it. In one direction its order has next to no stiffness, since its layers or chains are hardly coupled or since couplings cancel, and a lone layer or chain of such spins never quite orders. So the Monte Carlo's figure is only an estimate: the temperature at which the order spreads across the finite sample that was simulated, or across one of its layers. Whether and where the real crystal orders would depend on its anisotropy and on quantum fluctuations, which are left out. In a ferrimagnet the Curie–Weiss temperature describes only the susceptibility far above the transition, and says little about the transition itself.", "The response is on a k-mesh of 135 points, with a smearing of 0.05 eV.", "The remaining notes are on the crystal's structure and ground state.", "Whether the kind of order is decided isn't given, since it didn't pass our checks.", "In its magnetic order, a distortion shifts atoms by up to 0.04 Å, which is averaged out in the structure that is given.", "Without a U, the gap in r²SCAN of a compound with moments on an open d shell can be several times too narrow."]}, "run_times": {"this_property": ["r²SCAN single point (19 atoms, 72 k-points, spin-polarised, light settings): 20 s on 16 vCPUs (Intel Xeon).", "r²SCAN single point with exchange couplings (19 atoms, 135 k-points, spin-polarised): 9.9 min on 16 vCPUs (Intel Xeon).", "UppASD, classical Heisenberg Monte Carlo temperature scan with the model's ground state (2 spins and 95 couplings per cell, supercells of some thousands of spins): 3.2 min on 2 vCPUs (AMD EPYC).", "Together these used 2.8 vCPU-hours."]}}